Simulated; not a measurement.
{"title": "Ordered monolayers of R–SH (R = biphenyl-4-yl) on bare rutile SnO₂(110)", "method": "Plane-wave PAW DFT in VASP 6.6.1, at 0 K with no vibrations. rev-vdW-DF2 relaxed the structures, and r²SCAN+rVV10, optB88-vdW and BEEF-vdW are single points on those. The three vdW-DFs use VASP's recommended PAW datasets at 500 eV, and r²SCAN+rVV10 harder ones at 600 eV. The single points have real-space projectors, a dipole correction and on a metal a finer mesh of k-points than the relaxations. Smearing is Gaussian, of 0.15 eV on a metal and otherwise 0.03, and energies are extrapolated to none. At each density, rigid molecules with extended chains were packed from random starts, the learned potential PET-MAD-S with D3 relaxed and varied the best of those, and DFT relaxed the lowest few. The free molecule is the lowest of up to four conformers, with its chain extended. A second search on the potential began from the lowest arrangements of the heads and their protons that it had found with ethyl tails.", "known_errors": "This kind of calculation missed our marks against measured monolayers, each of which was compared at its measured density, or else at the one with the lowest energy per molecule. For 33 layers the change of work function was off by 0.5 to 0.6 eV (69 to 87%, by the functional), mostly too negative, which is about as poor as guessing one value. Only 8 of those were measured from a clean face, and there rev-vdW-DF2 was off by 0.4 eV (56%). The tilts of 22 were off by 23° (109%), mostly too large. The thicknesses of 13 were off by 18%, and the densities of 18 by 19%, both mostly too small. The energies are unchecked. A second, harder search of 55 random layers found a packing over 0.1 eV lower for 3 of them, by up to 0.3 eV (16%). It moved their changes of work function, which depend strongly on the packing, by about 0.14 eV (12%) on average, and by up to 1.6 eV. Finer k-points moved 16 layers' energies by at most 0.02 eV (0.3% on average). The layer is a perfect crystal with at most three molecules in its cell, on a flat face. So small a cell can space the heads unevenly, which overstates a layer's crowding. A real layer has disordered chains, domains and pinholes, and may rebuild the face, as thiolates do on Cu, Ag and Au by binding adatoms. The search started from the stated form of the head, with acidic protons free to move, so another form may be lower. No barrier to forming the layer, or to its falling apart, was calculated. The energies leave out the entropy that a gas loses on binding, and any solvent, so they don't by themselves say which density forms. ", "face": {"name": "bare rutile SnO₂(110)", "made": "The slab was cut from the bulk crystal, with 4 trilayers, of which the lowest 2 are held. Its back is bare and relaxed. It keeps the lattice constants of r²SCAN+rVV10, and was relaxed again in each layer's own cell.", "caveat": "Binding on this face changes with the number of layers. On the bare slab, split water is bound about 0.1 eV (6%) more weakly than with five or six."}, "molecule": {"formula": "C₁₂H₁₀S", "smiles": "Sc1ccc(cc1)c1ccccc1", "R": "biphenyl-4-yl"}, "equation": "R–SH → RS* + H*", "notation": "* marks what is on the face, and a negative energy is downhill from the clean face and the gas. The H* is on one of the face's anions. A tilt is from the face's normal, and the thickness runs from the clean face's highest atom to each molecule's highest, both other than H, and is averaged over the cell's molecules. The change of work function is that of the vacuum level over the face, against that under the slab. It leaves out band bending.", "layers": [{"molecules_per_nm²": 4.66, "area_per_molecule_Å²": 21.5, "molecules_in_the_cell": 2, "k_points": "3×3", "energy_of_the_equation_per_molecule_eV": {"rev-vdW-DF2": -1.92, "r²SCAN+rVV10": -2.11, "optB88-vdW": -2.21, "BEEF-vdW": -1.2}, "energy_per_area_in_rev-vdW-DF2_eV_per_nm²": -8.9, "change_of_work_function_eV": {"r²SCAN+rVV10": -2.09}, "tilt_of_each_tail_degrees": [21, 20], "thickness_Å": 9.3, "each_molecule's_bonds_to_the_face_Å": ["S–Sn 2.59", "S–Sn 2.59"], "packings_relaxed_with_the_potential": 360, "DFT's_other_packings_above_it_eV_per_molecule": [0.06, 0.08], "doubts": ["Some of these results are doubtful; see the notes after them."], "notes_on_the_results": {"doubts": ["The layer closes the slab's gap, so electrons pass between the molecules and the slab. These functionals' gaps are too small, so the change of work function may be far off: for a thiol on SnO₂ that transfer made about 1 eV (40%) of it."]}}, {"molecules_per_nm²": 3.11, "area_per_molecule_Å²": 32.2, "molecules_in_the_cell": 2, "k_points": "2×3", "energy_of_the_equation_per_molecule_eV": {"rev-vdW-DF2": -2.34, "r²SCAN+rVV10": -2.59, "optB88-vdW": -2.65, "BEEF-vdW": -1.84}, "energy_per_area_in_rev-vdW-DF2_eV_per_nm²": -7.3, "change_of_work_function_eV": {"r²SCAN+rVV10": -1.21}, "tilt_of_each_tail_degrees": [47, 48], "thickness_Å": 7.0, "each_molecule's_bonds_to_the_face_Å": ["S–Sn 2.56", "S–Sn 2.51"], "packings_relaxed_with_the_potential": 378, "DFT's_other_packings_above_it_eV_per_molecule": [0.01, 0.06]}, {"molecules_per_nm²": 2.33, "area_per_molecule_Å²": 42.9, "molecules_in_the_cell": 1, "k_points": "3×3", "energy_of_the_equation_per_molecule_eV": {"rev-vdW-DF2": -2.62, "r²SCAN+rVV10": -2.87, "optB88-vdW": -2.92, "BEEF-vdW": -2.14}, "energy_per_area_in_rev-vdW-DF2_eV_per_nm²": -6.1, "change_of_work_function_eV": {"r²SCAN+rVV10": -1.26}, "tilt_of_each_tail_degrees": [57], "thickness_Å": 5.7, "each_molecule's_bonds_to_the_face_Å": ["S–Sn 2.52"], "packings_relaxed_with_the_potential": 187, "DFT's_other_packings_above_it_eV_per_molecule": [0.0, 0.07]}], "between_the_densities": {"molecules_per_nm²_with_the_lowest_energy_per_molecule": {"rev-vdW-DF2": 2.33, "r²SCAN+rVV10": 2.33, "optB88-vdW": 2.33, "BEEF-vdW": 2.33}, "one_density_is_within_0.05_eV_of_the_lowest_in_every_method": true, "energy_of_each_added_molecule_eV": {"from 2.33 to 3.11 per nm²": {"rev-vdW-DF2": -1.5, "r²SCAN+rVV10": -1.8, "optB88-vdW": -1.8, "BEEF-vdW": -1.0}, "from 3.11 to 4.66 per nm²": {"rev-vdW-DF2": -1.1, "r²SCAN+rVV10": -1.1, "optB88-vdW": -1.3, "BEEF-vdW": 0.1}}, "note": "An added molecule's energy is a small difference between two layers, which magnifies their errors several times."}, "structure_of_one_layer": {"molecules_per_nm²": 4.66, "cell_Å": [[5.242, 3.666, 0.0], [-3.845, 5.499, 0.0], [0.0, 0.0, 42.0]], "atoms_Å": ["O 0.70 4.58 1.00 held", "Sn 2.62 1.83 2.57 held", "Sn 2.01 5.50 2.16 held", "O 3.22 3.77 2.29 held", "O 0.80 7.23 2.29 held", "O 0.70 4.58 3.62 held", "O 2.62 1.83 4.56 held", "Sn 0.70 4.58 5.63 held", "Sn 1.31 0.92 5.90 held", "O 1.25 6.58 5.74 held", "O 2.76 4.42 5.75 held", "O 2.62 1.83 7.17 held", "O 0.70 4.58 7.80", "Sn 2.62 1.83 9.23", "Sn 2.01 5.50 9.14", "O 3.19 3.81 9.22", "O 0.83 7.18 9.22", "O 0.70 4.58 10.51", "O -1.22 7.33 11.30", "Sn 0.69 4.58 12.60", "Sn 1.31 0.92 12.58", "O 1.25 6.57 12.58", "O 2.78 4.41 12.56", "O 2.64 1.80 13.99", "O 3.32 6.41 1.00 held", "Sn 5.24 3.67 2.57 held", "Sn -0.61 3.67 2.16 held", "O 0.59 1.94 2.29 held", "O -1.82 5.39 2.29 held", "O 3.32 6.41 3.62 held", "O 5.24 3.67 4.56 held", "Sn 3.32 6.42 5.63 held", "Sn 3.93 2.75 5.90 held", "O -1.37 4.74 5.74 held", "O 0.14 2.59 5.75 held", "O 5.24 3.67 7.17 held", "O 3.32 6.41 7.80", "Sn 5.24 3.66 9.23", "Sn -0.61 3.66 9.14", "O 0.57 1.98 9.22", "O -1.79 5.35 9.21", "O 3.32 6.42 10.51", "O 1.40 9.16 11.30", "Sn 3.32 6.40 12.60", "Sn 3.94 2.74 12.58", "O -1.36 4.76 12.56", "O 0.14 2.57 12.58", "O 5.23 3.68 13.99", "S -1.83 3.52 15.06", "C -1.88 2.65 16.59", "C -1.12 1.51 16.89", "C -1.09 1.02 18.19", "C -1.78 1.65 19.24", "C -2.55 2.79 18.91", "C -2.60 3.27 17.62", "C -1.76 1.14 20.62", "C -2.02 1.99 21.71", "C -2.03 1.51 23.02", "C -1.78 0.16 23.27", "C -1.51 -0.70 22.20", "C -1.51 -0.22 20.89", "H -0.54 1.02 16.09", "H -0.47 0.14 18.41", "H -3.14 3.28 19.69", "H -3.22 4.15 17.38", "H -2.20 3.06 21.54", "H -2.23 2.20 23.84", "H -1.79 -0.23 24.29", "H -1.29 -1.75 22.38", "H -1.33 -0.91 20.07", "S 1.47 4.40 15.06", "C 0.64 4.64 16.59", "C 0.97 3.75 17.61", "C 0.54 3.96 18.91", "C -0.27 5.07 19.24", "C -0.63 5.94 18.19", "C -0.18 5.75 16.89", "C -0.74 5.26 20.63", "C -1.93 5.96 20.90", "C -2.38 6.13 22.21", "C -1.67 5.58 23.28", "C -0.49 4.88 23.02", "C -0.02 4.73 21.72", "H 1.59 2.88 17.38", "H 0.80 3.24 19.69", "H -1.25 6.82 18.41", "H -0.45 6.45 16.10", "H -2.52 6.37 20.08", "H -3.30 6.69 22.39", "H -2.03 5.70 24.30", "H 0.09 4.45 23.85", "H 0.91 4.19 21.55", "H 5.73 3.01 14.56", "H 2.18 2.51 14.56"]}, "run_times": ["rev-vdW-DF2 relaxation of a molecule in VASP, with the learned potential PET-MAD-S choosing the steps (23 atoms): 359 s on 32 vCPUs (AMD EPYC).", "single points of a molecule in VASP, in rev-vdW-DF2, optB88-vdW, BEEF-vdW (23 atoms): 350 s on 32 vCPUs (AMD EPYC).", "single points of a molecule in VASP, in r²SCAN+rVV10 (23 atoms): 216 s on 32 vCPUs (Intel Xeon).", "search over packings with the learned potential PET-MAD-S and D3, 12 runs (66 to 118 atoms): 414 to 1,225 s each on 32 vCPUs (AMD EPYC, Intel Xeon).", "rev-vdW-DF2 relaxation in VASP, with the learned potential PET-MAD-S choosing the steps, 12 runs (71 to 118 atoms): 588 to 1,944 s each on 32 vCPUs (AMD EPYC, Intel Xeon).", "rev-vdW-DF2 relaxation in VASP, with the learned potential PET-MAD-S choosing the steps, 4 runs (48 atoms): 710 to 1,605 s each on 16 vCPUs (AMD EPYC).", "single points in VASP, in rev-vdW-DF2, optB88-vdW, BEEF-vdW, 4 runs (71 to 118 atoms): 945 to 1,373 s each on 32 vCPUs (AMD EPYC, Intel Xeon).", "single points in VASP, in r²SCAN+rVV10, 6 runs (48 to 118 atoms): 1,171 to 3,212 s each on 32 vCPUs (AMD EPYC).", "single points in VASP, in rev-vdW-DF2, with spin, 3 runs (71 to 118 atoms): 621 to 1,143 s each on 32 vCPUs (AMD EPYC, Intel Xeon).", "single points in VASP, in rev-vdW-DF2, optB88-vdW, BEEF-vdW, 2 runs (48 atoms): 855 to 1,144 s each on 16 vCPUs (AMD EPYC, Intel Xeon).", "search over packings with the learned potential PET-MAD-S and D3, 6 runs (57 to 71 atoms): 161 to 425 s each on 16 vCPUs (AMD EPYC, Intel Xeon)."]}